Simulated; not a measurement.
{"reaction": "Nb(CH3O)3F2 + CH3OH → Nb(CH3O)4F + HF", "what": "Protolysis in the gas: the CH3O of CH3OH takes the place of F on Nb, and that leaves with its H.", "about": "One reaction of two uncharged molecules in the gas. The first is a precursor for atomic layer or chemical vapour deposition, a fragment of one or the product of its earlier exchanges, and the other a co-reactant, etchant, by-product or radical that it may meet. Such reactions run where doses overlap, and are only analogues of those on a surface. The reaction was listed by rule, so the same pair may react faster in another way, and its molecules may never have been made. Each is taken as a monomer, though some, such as BH3 and many of Al's, dimerise. Formulas show which atoms are joined, and no multiple bonds.", "method": {"program": "PySCF 2.15.1, in Gaussian basis sets with density fitting. Elements beyond Kr have scalar-relativistic core potentials, and lighter ones no relativity.", "search": "The learned potential OrbMol-v2 searched each molecule's shapes, conformers and spins. It sought the path from random guesses with the bonds half made, and by drawing the free molecules together, and followed each saddle down on both sides. Isomers of one complex are taken to interconvert freely.", "structures": "The lowest few forms of each molecule and the lowest path's saddles were relaxed in ωB97X-D3(BJ), in def2-TZVP with def2-SVP on C and H. So were that path's intermediates, and the reactants' complex and the deepest one where the potential binds them by over 34 kJ/mol, in one whole spin. That functional also gave the harmonic vibrations (by finite differences), the dipoles, the Mayer bond orders and the Hirshfeld charges, whose free atoms are spherical, spin-restricted Hartree–Fock ones.", "energies": "Single points on those structures in def2-TZVPD, with no counterpoise correction. ωB97M-V is the main method, and each molecule has the spin that is lowest in it. Open shells are unrestricted, and so is a singlet saddle, pair's complex or molecule with a partly filled d shell, where ωB97X-D3(BJ) finds that lower. Those states were tested for stability only in that functional, from which the others start. The d⁰ molecules of Cr, Ru and Os were tested too, unless a doubt says otherwise, but are taken as open shells only where all four functionals prefer that by 8 kJ/mol or more, since exact exchange favours it. Other singlet molecules are restricted and untested. r²SCAN has no exact exchange, and usually puts barriers too low. Spin–orbit coupling is left out, but for the levels of free O, OH and halogen atoms, which are from separate first-order PBE0 runs in our DFT code.", "thermal_terms": "Ideal gases at 1 bar, of rigid rotors with unscaled harmonic vibrations, each in one conformer. The entropy of modes under about 100 cm⁻¹ is damped by Grimme's formula. All the methods share these terms.", "rates": "Transition-state theory from the free reactants over each saddle, with Eckart's tunnelling. That is in series with their meeting, as hard spheres 5 Å across, and with the products' parting, by detailed balance with such a meeting (or for a single product, with its falling apart at kT/h). They're forward rates, in the limit of high pressure, with any complex in a steady state. An error of 10 kJ/mol changes one eightfold at 300 °C. The shared entropies' error can be tenfold too, and isn't in the spread."}, "known_errors": ["Against measurements on small molecules, ωB97M-V missed three of our five marks. Its reaction enthalpies are off by 7 kJ/mol on average (8%) in 27 cases with no transition metal, which passed, and by 20 (24%) in 14 with one, which missed. Its 16 rates of abstraction are off threefold on average, which passed. Its 12 other rates are off twentyfold, and their changes between like cases by 106%, which missed. The worst are its only two of transition metals: Ti(NMe2)4 with NH3 is ten million times too slow, for no known reason, and Fe(CO)4 with H2, which changes spin, 20,000 times too fast. Its 20 activation energies are off by 7 kJ/mol (42%), which missed. In that order CCSD(T), which lacks that Ti case, is off by 6%, 16%, elevenfold, eightfold and 21%. Four more cases have no calculated rate. Nearly all the rates are of silanes and germanes, and none is of Mo, W, Ru, Rh or Ir, nor of an exchange between centres, a silylation, an addition to an oxo or a transfer of O.", "In 47 random cases with a rate, most of them small, a separate search from other random starts gave one over ten times higher in 1 (2%), by 300,000 times, and over ten times lower in 2.", "DFT refines only the potential's lowest saddle for a stage, unless that fails. "], "molecules": {"Nb(CH3O)3F2": {"spin": "singlet", "reacting_bonds": ["Nb–F 1.89 Å, order 0.89"], "charges_e": ["Nb +1.03"], "dipole_D": 3.03, "symmetry_number": 3}, "CH3OH": {"spin": "singlet", "reacting_bonds": ["H–O 0.96 Å, order 0.98"], "dipole_D": 1.78, "symmetry_number": 1}, "Nb(CH3O)4F": {"spin": "singlet", "reacting_bonds": ["Nb–O 1.88 Å, order 0.96"], "charges_e": ["Nb +1.01"], "dipole_D": 0.44, "symmetry_number": 1}, "HF": {"spin": "singlet", "reacting_bonds": ["H–F 0.93 Å, order 0.97"], "dipole_D": 1.9, "symmetry_number": 1}}, "reaction_enthalpy_at_298_K_kJ_mol": {"ωB97M-V": 30.0, "PW6B95-D3(BJ)": 27.1, "PBE0-D3(BJ)": 26.5, "r²SCAN-D4": 29.7, "range": "3.5 kJ/mol, 12% of their mean size", "signs": "agree"}, "of_which_zero_point_kJ_mol": -6.1, "reaction_entropy_at_298_K_J_mol_K": -16.2, "ωB97M-V_reaction_free_energy_at_1_bar_kJ_mol": {"100 °C": 36.5, "200 °C": 38.8, "300 °C": 41.0, "400 °C": 43.1}, "paths": [{"whole_spin": "singlet", "tries": 176, "path": "The lowest that one search found. A lower one may exist.", "another_search": "Those tries were in two searches, and the other's path is 2.1 powers of ten slower at 300 °C in ωB97M-V.", "stages": [{"no_barrier": "On the potential the free products can fall together into the reactants' complex with no barrier. ωB97X-D3(BJ) single points at 20 places on that approach, from +3 to -110 kJ/mol over those molecules in their lowest spins, show none over 4 kJ/mol, though one between two of them wouldn't show, and that functional and basis tend to bind more than ωB97M-V does."}], "lowest_complexes_found": [{"what": "the reactants' complex", "enthalpy_over_the_free_reactants_at_298_K_kJ_mol": {"ωB97M-V": -67.1, "PW6B95-D3(BJ)": -63.6, "PBE0-D3(BJ)": -60.8, "r²SCAN-D4": -68.9, "range": "8.1 kJ/mol, 12% of their mean size", "signs": "agree"}, "entropy_at_298_K_J_mol_K": -156.0, "parting": ["Nb–F 1.94 Å, order 0.76", "H–O 0.97 Å, order 0.92"], "forming": ["Nb–O 2.34 Å, order 0.30", "H–F 2.12 Å, order 0.00"], "charge_on_the_first_reactants_atoms_e": -0.18}]}], "rates": {"caution": "Some of these results are doubtful; see the notes after them.", "no_saddle": "The methods enter only by the reaction's free energy, so their agreement says nothing of the rate's error.", "°C": [100, 200, 300, 400], "log10_rate_constant_cm3_per_molecule_and_s": {"ωB97M-V": [-14.4, -13.5, -12.9, -12.5], "PW6B95-D3(BJ)": [-14.0, -13.2, -12.7, -12.3], "PBE0-D3(BJ)": [-13.9, -13.1, -12.6, -12.2], "r²SCAN-D4": [-14.4, -13.5, -12.9, -12.5], "range": [0.5, 0.4, 0.3, 0.3]}, "ωB97M-V_log10_chance_per_collision": [-5.0, -4.2, -3.6, -3.3], "ωB97M-V_limited_at_300_°C_by": "the products' parting, so this is only a ceiling, and the need to line up can make the real rate far lower", "notes_on_the_results": {"caution": ["The other search's path has a saddle, whose enthalpy in ωB97M-V is +0 kJ/mol over the free reactants, and gives a log10 rate constant of -15.0 at 300 °C. The path here may go through as narrow a pass, whose entropy its ceiling leaves out, so the real rate may be as low as that."]}}, "doubts": ["Some of these results are doubtful; see the notes after them."], "notes_on_the_results": {"doubts": ["The other search's path has a saddle, whose enthalpy in ωB97M-V is +0 kJ/mol over the free reactants, and gives a log10 rate constant of -15.0 at 300 °C. The path here may go through as narrow a pass, whose entropy its ceiling leaves out, so the real rate may be as low as that."]}, "run_times": ["search over shapes, conformers and spins, with the learned potential OrbMol-v2, 4 runs (2 to 22 atoms): 12 to 119 s each on 4 vCPUs (AMD EPYC).", "ωB97X-D3(BJ) relaxations and vibrations, and single points in four functionals, in PySCF (18 atoms): 2,502 s on 8 vCPUs (Intel Xeon).", "ωB97X-D3(BJ) relaxations and vibrations, and single points in four functionals, in PySCF, 2 runs (2 to 6 atoms): 10 to 31 s each on 4 vCPUs (AMD EPYC).", "ωB97X-D3(BJ) relaxations and vibrations, and single points in four functionals, in PySCF (22 atoms): 2,190 s on 16 vCPUs (AMD EPYC).", "search for a reaction's path, with the learned potential OrbMol-v2, 2 runs (24 atoms): 1,018 to 1,331 s each on 16 vCPUs (AMD EPYC).", "ωB97X-D3(BJ) saddle search and vibrations, and single points in four functionals, in PySCF (24 atoms): 2,846 s on 16 vCPUs (AMD EPYC).", "ωB97X-D3(BJ) relaxation of a complex, its vibrations, and single points in four functionals, in PySCF, 2 runs (24 atoms): 2,889 to 2,914 s each on 16 vCPUs (AMD EPYC, Intel Xeon).", "ωB97X-D3(BJ) single points along a path, in PySCF (24 atoms): 486 s on 16 vCPUs (Intel Xeon)."]}